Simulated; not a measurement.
{"reaction": "Co(acac)3 + AlH3 → CoH(acac)2 + AlH2(acac)", "what": "Exchange of ligands in the gas: acac on Co changes places with H on the Al of AlH3.", "abbreviations": {"acac": "acetylacetonate, C5H7O2"}, "about": "One reaction of two uncharged molecules in the gas. The first is a precursor for atomic layer or chemical vapour deposition, a fragment of one or the product of its earlier exchanges, and the other a co-reactant, etchant, by-product or radical that it may meet. Such reactions run where doses overlap, and are only analogues of those on a surface. The reaction was listed by rule, so the same pair may react faster in another way, and its molecules may never have been made. Each is taken as a monomer, though some, such as BH3 and many of Al's, dimerise. Formulas show which atoms are joined, and no multiple bonds.", "method": {"program": "PySCF 2.15.1, in Gaussian basis sets with density fitting. Elements beyond Kr have scalar-relativistic core potentials, and lighter ones no relativity.", "search": "The learned potential OrbMol-v2 searched each molecule's shapes, conformers and spins. It sought the path from random guesses with the bonds half made, and by drawing the free molecules together, and followed each saddle down on both sides. Isomers of one complex are taken to interconvert freely.", "structures": "The lowest few forms of each molecule and the lowest path's saddles were relaxed in ωB97X-D3(BJ), in def2-TZVP with def2-SVP on C and H. So were that path's intermediates, and the reactants' complex and the deepest one where the potential binds them by over 34 kJ/mol, in one whole spin. That functional also gave the harmonic vibrations (by finite differences), the dipoles, the Mayer bond orders and the Hirshfeld charges, whose free atoms are spherical, spin-restricted Hartree–Fock ones.", "energies": "Single points on those structures in def2-TZVPD, with no counterpoise correction. ωB97M-V is the main method, and each molecule has the spin that is lowest in it. Open shells are unrestricted, and so is a singlet saddle, pair's complex or molecule with a partly filled d shell, where ωB97X-D3(BJ) finds that lower. Those states were tested for stability only in that functional, from which the others start. The d⁰ molecules of Cr, Ru and Os were tested too, unless a doubt says otherwise, but are taken as open shells only where all four functionals prefer that by 8 kJ/mol or more, since exact exchange favours it. Other singlet molecules are restricted and untested. r²SCAN has no exact exchange, and usually puts barriers too low. Spin–orbit coupling is left out, but for the levels of free O, OH and halogen atoms, which are from separate first-order PBE0 runs in our DFT code.", "thermal_terms": "Ideal gases at 1 bar, of rigid rotors with unscaled harmonic vibrations, each in one conformer. The entropy of modes under about 100 cm⁻¹ is damped by Grimme's formula. All the methods share these terms.", "rates": "Transition-state theory from the free reactants over each saddle, with Eckart's tunnelling. That is in series with their meeting, as hard spheres 5 Å across, and with the products' parting, by detailed balance with such a meeting (or for a single product, with its falling apart at kT/h). They're forward rates, in the limit of high pressure, with any complex in a steady state. An error of 10 kJ/mol changes one eightfold at 300 °C. The shared entropies' error can be tenfold too, and isn't in the spread."}, "known_errors": ["Against measurements on small molecules, ωB97M-V missed three of our five marks. Its reaction enthalpies are off by 7 kJ/mol on average (8%) in 27 cases with no transition metal, which passed, and by 20 (24%) in 14 with one, which missed. Its 16 rates of abstraction are off threefold on average, which passed. Its 12 other rates are off twentyfold, and their changes between like cases by 106%, which missed. The worst are its only two of transition metals: Ti(NMe2)4 with NH3 is ten million times too slow, for no known reason, and Fe(CO)4 with H2, which changes spin, 20,000 times too fast. Its 20 activation energies are off by 7 kJ/mol (42%), which missed. In that order CCSD(T), which lacks that Ti case, is off by 6%, 16%, elevenfold, eightfold and 21%. Four more cases have no calculated rate. Nearly all the rates are of silanes and germanes, and none is of Mo, W, Ru, Rh or Ir, nor of an exchange between centres, a silylation, an addition to an oxo or a transfer of O.", "In 47 random cases with a rate, most of them small, a separate search from other random starts gave one over ten times higher in 1 (2%), by 300,000 times, and over ten times lower in 2.", "DFT refines only the potential's lowest saddle for a stage, unless that fails. "], "molecules": {"Co(acac)3": {"spin": "singlet", "reacting_bonds": ["Co–O 1.88 Å, order 0.67; summed over that group's 2 donor atoms, 1.35"], "charges_e": ["Co +0.32"], "dipole_D": 0.02, "symmetry_number": 6}, "AlH3": {"spin": "singlet", "reacting_bonds": ["Al–H 1.59 Å, order 0.95"], "charges_e": ["Al +0.49"], "dipole_D": 0.0, "symmetry_number": 6}, "CoH(acac)2": {"spin": "singlet", "reacting_bonds": ["Co–H 1.41 Å, order 0.97"], "charges_e": ["Co +0.25"], "dipole_D": 0.16, "symmetry_number": 2}, "AlH2(acac)": {"spin": "singlet", "reacting_bonds": ["Al–O 1.84 Å, order 0.69; summed over that group's 2 donor atoms, 1.38"], "charges_e": ["Al +0.41"], "dipole_D": 5.37, "symmetry_number": 2}}, "reaction_enthalpy_at_298_K_kJ_mol": {"ωB97M-V": -158.0, "PW6B95-D3(BJ)": -165.6, "PBE0-D3(BJ)": -162.6, "r²SCAN-D4": -141.8, "range": "23.8 kJ/mol, 15% of their mean size", "signs": "agree"}, "of_which_zero_point_kJ_mol": 8.1, "reaction_entropy_at_298_K_J_mol_K": 43.3, "ωB97M-V_reaction_free_energy_at_1_bar_kJ_mol": {"100 °C": -174.9, "200 °C": -180.3, "300 °C": -185.9, "400 °C": -191.6}, "paths": [{"whole_spin": "singlet", "tries": 280, "path": "The lowest found. A lower one may exist.", "stages": [{"saddle_between": "the reactants' complex and an intermediate with both the old and the new bonds, by descents on the potential, whose saddle is like this one", "imaginary_mode_cm-1": "216i", "enthalpy_over_the_free_reactants_at_298_K_kJ_mol": {"ωB97M-V": -14.0, "PW6B95-D3(BJ)": -24.8, "PBE0-D3(BJ)": -18.6, "r²SCAN-D4": -17.5, "range": "10.8 kJ/mol, 58% of their mean size", "signs": "agree"}, "of_which_zero_point_kJ_mol": 7.9, "entropy_at_298_K_J_mol_K": -152.1, "parting": ["Co–O 1.93 Å, order 0.54; summed over that group's 2 donor atoms, 0.61", "Al–H 1.61 Å, order 0.83"], "forming": ["Co–H 2.47 Å, order 0.13", "Al–O 1.85 Å, order 0.63"], "charge_on_the_first_reactants_atoms_e": 0.31, "structure_Å": "Co 0.00 0.00 0.00; C -1.92 -2.77 -2.39; H -2.04 -2.11 -3.25; H -2.89 -2.81 -1.85; H -1.66 -3.78 -2.73; C -0.89 -2.20 -1.45; O -1.07 -0.98 -1.16; C 0.14 -3.01 -0.95; H 0.17 -4.06 -1.25; C 1.12 -2.55 -0.06; C 2.13 -3.51 0.50; H 3.11 -3.01 0.60; H 2.23 -4.42 -0.10; H 1.79 -3.79 1.51; O 1.22 -1.35 0.36; C -2.48 3.20 -0.82; H -2.49 3.94 -1.62; H -3.43 2.64 -0.82; H -2.40 3.70 0.16; C -1.35 2.22 -0.95; O -1.30 1.33 -0.06; C -0.43 2.34 -2.02; H -0.57 3.15 -2.73; C 0.65 1.47 -2.21; C 1.59 1.68 -3.37; H 1.29 2.53 -4.00; H 2.60 1.85 -2.98; H 1.62 0.76 -3.98; O 0.96 0.47 -1.48; C 1.04 -1.16 4.58; H 1.01 -2.22 4.29; H 0.15 -0.97 5.19; H 1.95 -0.96 5.16; C 0.97 -0.33 3.33; O -0.10 -0.42 2.62; C 2.00 0.52 2.96; H 2.85 0.62 3.64; C 1.97 1.34 1.81; C 3.04 2.39 1.63; H 3.71 2.47 2.50; H 2.56 3.36 1.45; H 3.63 2.14 0.73; O 1.11 1.31 0.89; Al -1.38 -1.75 2.51; H -2.46 -1.55 3.68; H -1.83 -1.30 1.03; H -0.57 -3.15 2.55"}, {"saddle_between": "an intermediate with both the old and the new bonds and the products' complex, by descents on the potential, whose saddle is like this one", "imaginary_mode_cm-1": "107i", "enthalpy_over_the_free_reactants_at_298_K_kJ_mol": {"ωB97M-V": -41.4, "PW6B95-D3(BJ)": -47.8, "PBE0-D3(BJ)": -39.3, "r²SCAN-D4": -31.7, "range": "16.1 kJ/mol, 40% of their mean size", "signs": "agree"}, "of_which_zero_point_kJ_mol": 13.0, "entropy_at_298_K_J_mol_K": -160.9, "parting": ["Co–O 1.94 Å, order 0.46; summed over that group's 2 donor atoms, 1.02", "Al–H 1.80 Å, order 0.36"], "forming": ["Co–H 1.52 Å, order 0.63", "Al–O 1.84 Å, order 0.65"], "other_bonds_between_the_two": ["Co–Al 2.51 Å, order 0.27", "O–Al 2.54 Å, order 0.13"], "charge_on_the_first_reactants_atoms_e": 0.03, "structure_Å": "Co 0.00 0.00 0.00; C -4.79 -3.25 -1.19; H -5.00 -3.69 -0.20; H -4.65 -4.08 -1.90; H -5.65 -2.64 -1.51; C -3.53 -2.39 -1.13; O -3.60 -1.20 -1.42; C -2.33 -3.10 -0.71; H -2.45 -4.15 -0.44; C -1.06 -2.58 -0.63; C 0.09 -3.43 -0.16; H 0.84 -3.51 -0.96; H -0.24 -4.45 0.12; H 0.57 -2.96 0.71; O -0.77 -1.36 -1.04; C -3.80 1.75 -0.47; H -4.46 0.99 -0.90; H -3.97 1.82 0.61; H -4.01 2.71 -0.96; C -2.39 1.30 -0.75; O -1.73 0.87 0.21; C -1.91 1.42 -2.11; H -2.64 1.75 -2.85; C -0.66 1.13 -2.55; C -0.26 1.23 -3.99; H -1.07 1.64 -4.61; H 0.63 1.87 -4.09; H -0.01 0.23 -4.36; O 0.34 0.75 -1.75; C -0.57 -1.25 3.90; H -0.05 -2.22 3.83; H -1.65 -1.45 3.78; H -0.39 -0.79 4.87; C -0.12 -0.38 2.75; O -0.31 -0.89 1.60; C 0.44 0.88 3.01; H 0.55 1.19 4.05; C 0.90 1.74 2.00; C 1.55 3.05 2.36; H 1.59 3.21 3.45; H 0.99 3.87 1.89; H 2.57 3.07 1.95; O 0.83 1.51 0.75; Al 1.52 -0.65 -1.89; H 3.00 -0.07 -1.83; H 1.35 -0.71 -0.09; H 1.23 -1.81 -2.92"}], "lowest_complexes_found": [{"what": "the products' complex", "enthalpy_over_the_free_reactants_at_298_K_kJ_mol": {"ωB97M-V": -220.4, "PW6B95-D3(BJ)": -226.6, "PBE0-D3(BJ)": -221.0, "r²SCAN-D4": -208.7, "range": "17.9 kJ/mol, 8% of their mean size", "signs": "agree"}, "entropy_at_298_K_J_mol_K": -143.8, "parting": ["Co–O 3.77 Å, order 0.00", "Al–H 3.85 Å, order 0.00"], "forming": ["Co–H 1.45 Å, order 0.93", "Al–O 1.87 Å, order 0.69; summed over that group's 2 donor atoms, 1.35"], "other_bonds_between_the_two": ["Co–Al 2.64 Å, order 0.20", "Co–H 1.73 Å, order 0.34", "O–Al 1.99 Å, order 0.41"], "charge_on_the_first_reactants_atoms_e": 0.03}, {"what": "an intermediate with both the old and the new bonds", "enthalpy_over_the_free_reactants_at_298_K_kJ_mol": {"ωB97M-V": -176.3, "PW6B95-D3(BJ)": -180.9, "PBE0-D3(BJ)": -174.0, "r²SCAN-D4": -166.6, "range": "14.3 kJ/mol, 8% of their mean size", "signs": "agree"}, "entropy_at_298_K_J_mol_K": -150.3, "parting": ["Co–O 2.00 Å, order 0.32", "Al–H 2.04 Å, order 0.16"], "forming": ["Co–H 1.47 Å, order 0.78", "Al–O 1.89 Å, order 0.60; summed over that group's 2 donor atoms, 1.14"], "other_bonds_between_the_two": ["Co–Al 2.85 Å, order 0.17"], "charge_on_the_first_reactants_atoms_e": 0.07}, {"what": "the reactants' complex", "enthalpy_over_the_free_reactants_at_298_K_kJ_mol": {"ωB97M-V": -101.0, "PW6B95-D3(BJ)": -103.7, "PBE0-D3(BJ)": -97.7, "r²SCAN-D4": -97.9, "range": "6.0 kJ/mol, 6% of their mean size", "signs": "agree"}, "entropy_at_298_K_J_mol_K": -154.8, "parting": ["Co–O 1.90 Å, order 0.64; summed over that group's 2 donor atoms, 1.10", "Al–H 1.59 Å, order 0.94"], "forming": ["Co–H 3.56 Å, order 0.00", "Al–O 1.98 Å, order 0.45"], "charge_on_the_first_reactants_atoms_e": 0.36}]}], "rates": {"°C": [100, 200, 300, 400], "log10_rate_constant_cm3_per_molecule_and_s": {"ωB97M-V": [-12.4, -12.6, -12.8, -12.8], "PW6B95-D3(BJ)": [-10.9, -11.5, -11.8, -12.0], "PBE0-D3(BJ)": [-11.8, -12.1, -12.3, -12.5], "r²SCAN-D4": [-11.9, -12.3, -12.5, -12.6], "range": [1.5, 1.1, 1.0, 0.8]}, "ωB97M-V_log10_chance_per_collision": [-3.0, -3.3, -3.5, -3.6], "ωB97M-V_limited_at_300_°C_by": "a saddle", "ωB97M-V_tunnelling_factor_at_the_highest_saddle": [1.0, 1.0, 1.0, 1.0]}, "doubts": ["Some of these results are doubtful; see the notes after them."], "notes_on_the_results": {"doubts": ["Its highest saddle lies below the free reactants in electronic energy, where transition-state theory overstates the rate. No barrier was sought on the way into the complex before it."]}, "run_times": ["search over shapes, conformers and spins, with the learned potential OrbMol-v2, 2 runs (30 to 43 atoms): 213 to 404 s each on 16 vCPUs (AMD EPYC).", "ωB97X-D3(BJ) relaxations and vibrations, and single points in four functionals, in PySCF (43 atoms): 32,077 s on 32 vCPUs (Intel Xeon).", "search over shapes, conformers and spins, with the learned potential OrbMol-v2, 2 runs (4 to 17 atoms): 13 to 36 s each on 4 vCPUs (Intel Xeon).", "ωB97X-D3(BJ) relaxations and vibrations, and single points in four functionals, in PySCF (4 atoms): 15 s on 4 vCPUs (AMD EPYC).", "ωB97X-D3(BJ) relaxations and vibrations, and single points in four functionals, in PySCF (30 atoms): 15,438 s on 16 vCPUs (AMD EPYC).", "ωB97X-D3(BJ) relaxations and vibrations, and single points in four functionals, in PySCF (17 atoms): 460 s on 8 vCPUs (AMD EPYC).", "search for a reaction's path, with the learned potential OrbMol-v2 (47 atoms): 3,745 s on 16 vCPUs (Intel Xeon).", "ωB97X-D3(BJ) saddle search and vibrations, and single points in four functionals, in PySCF, 2 runs (47 atoms): 18,411 to 21,004 s each on 32 vCPUs (AMD EPYC, Intel Xeon).", "ωB97X-D3(BJ) relaxation of a complex, its vibrations, and single points in four functionals, in PySCF, 3 runs (47 atoms): 23,070 to 48,671 s each on 32 vCPUs (AMD EPYC, Intel Xeon).", "search for a reaction's path, with the learned potential OrbMol-v2 (47 atoms): 5,654 s on 32 vCPUs (AMD EPYC)."]}